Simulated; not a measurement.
{"property": "segregation of a dopant, solute or vacancy to a planar fault", "host": "Ge", "host_structure": "hexagonal-diamond", "fault": "I3 (T2) stacking fault on (0 0 0 1)", "guest": "Te on a site of Ge, neutral", "series": ["Guests on sites of Ge at the I3 (T2) stacking fault on (0 0 0 1) in hexagonal-diamond Ge"], "definition": "A segregation energy is that of the cell with the guest at a site, less that with it at the reference, 11.9 Å from the fault's middle. A negative one means that the fault binds the guest. The record is for this charge alone, which needn't be the stable one.", "method": "r²SCAN in VASP 6.6.1, with plane waves and PAW, in a fixed periodic cell of 192 sites, in which the faults lie 26 Å apart and the guest 13.9 Å from its images. The learned potential PET-MAD, which knows no charge, relaxed 24 starts, with the guest or its neighbours pushed off each site. r²SCAN relaxed every atom, from each ideal site, and from six pushes of the guest or a neighbour, shaken and without symmetry. It took the PAW files Ge and Te_GW, and our own optimiser moved the atoms. Any Bader charges are critic2's, on VASP's grid, and any moments are within the PAW spheres. The plane waves had a cutoff of 350 eV, with Gaussian smearing of 0.01 eV, and energies are taken to zero width. The k-mesh was 2×2×1, shifted off Γ. Each final structure was run with and without spin, unless it had closed shells and a gap of over 0.4 eV, and the lower state kept. HSE06 and PBEsol repeated the main sites as single points on r²SCAN's structures, at 350 and 350 eV. The structures were scaled by 1.004 for PBEsol, which brings the pure host to that functional's own volume. HSE06 began from r²SCAN's spin, at the one k-point (¼, ¼, ¼) and with a coarser grid for the orbitals, and its energies add r²SCAN's change from those to its own mesh and grid. There is no spin–orbit coupling, and no vibration or temperature. Neighbours are listed out to 2.99 Å, or to 1.22 times the nearest one's distance if that is more. The clean fault's and the perfect crystal's values are from smaller cells, with their own meshes and cutoffs.", "known_errors": "No segregation energy has been checked against a measurement. Wider or longer cells moved ten guests' energies by 0.003 eV (3%) on average, and at most by 0.019. A search with about three times the starts, and harder shakes, changed one of 32 cases drawn at random by over 0.01 eV: an interstitial H, by 0.08. None of those guests had a lone pair. Any checks and tests that are quoted were made in another program, our DFT code, on like cells. On 33 cases in semiconductors, the two programs' segregation energies differed on average by 0.005 eV (2%) in r²SCAN and 0.004 (2%) in HSE06, and at most by 0.04 of 1.5 eV.", "doubts": ["Some of these results are doubtful; see the notes after them."], "segregation_energy_on_the_site_nearest_the_fault's_middle_eV": {"r2SCAN": 0.121, "HSE06": 0.125, "PBEsol": 0.084}, "lowest_site_near_the_fault": {"height_ang": -2.07, "segregation_energy_eV": {"r2SCAN": 0.038, "HSE06": -0.099, "PBEsol": 0.064}}, "sites": [{"height_ang": -1.24, "segregation_energy_eV": {"r2SCAN": 0.121, "HSE06": 0.125, "PBEsol": 0.084}, "r2SCAN": {"without_the_guest": {"stacking": "hexagonal", "neighbours_ang": "3 Ge at 2.453, 1 Ge at 2.477"}, "neighbours_ang": "3 Ge at 2.740, 1 Ge at 2.767", "move_off_the_site_ang": 0.03, "bader_charge_e": -0.2, "gap_on_a_mesh_that_misses_the_band_edges_eV": 0.11}}, {"height_ang": -2.07, "segregation_energy_eV": {"r2SCAN": 0.038, "HSE06": -0.099, "PBEsol": 0.064}, "r2SCAN": {"without_the_guest": {"stacking": "cubic", "neighbours_ang": "4 Ge at 2.453"}, "neighbours_ang": "3 Ge at 2.682", "move_off_the_site_ang": 0.22, "bader_charge_e": -0.2, "gap_on_a_mesh_that_misses_the_band_edges_eV": 0.7}}, {"height_ang": -4.52, "segregation_energy_eV": {"r2SCAN": 0.045}, "r2SCAN": {"without_the_guest": {"stacking": "cubic", "neighbours_ang": "4 Ge at 2.453"}, "neighbours_ang": "1 Ge at 2.677, 2 Ge at 2.683", "move_off_the_site_ang": 0.22, "bader_charge_e": -0.2, "gap_on_a_mesh_that_misses_the_band_edges_eV": 0.7}}, {"height_ang": -5.35, "segregation_energy_eV": {"r2SCAN": 0.177}, "r2SCAN": {"without_the_guest": {"stacking": "hexagonal", "neighbours_ang": "3 Ge at 2.453, 1 Ge at 2.474"}, "neighbours_ang": "3 Ge at 2.740, 1 Ge at 2.750", "move_off_the_site_ang": 0.01, "bader_charge_e": -0.2, "gap_on_a_mesh_that_misses_the_band_edges_eV": 0.07}}, {"height_ang": -11.12, "segregation_energy_eV": {"r2SCAN": -0.001}, "r2SCAN": {"without_the_guest": {"stacking": "hexagonal", "neighbours_ang": "3 Ge at 2.454, 1 Ge at 2.472"}, "neighbours_ang": "2 Ge at 2.683, 1 Ge at 2.692", "move_off_the_site_ang": 0.21, "bader_charge_e": -0.2, "gap_on_a_mesh_that_misses_the_band_edges_eV": 0.65}}, {"height_ang": 11.95, "role": "the reference", "stands_at_eV": 0.0, "r2SCAN": {"without_the_guest": {"stacking": "hexagonal", "neighbours_ang": "3 Ge at 2.454, 1 Ge at 2.472"}, "neighbours_ang": "1 Ge at 2.734, 3 Ge at 2.764", "move_off_the_site_ang": 0.03, "bader_charge_e": -0.2, "gap_on_a_mesh_that_misses_the_band_edges_eV": 0.14}}], "change_in_the_fault's_energy_for_each_percent_of_those_sites_mJ_per_m2": {"about": "It's an estimate for dilute guests spread at random, with no segregation. One part sums the energies on the 8 atomic planes of Ge nearest the fault, and is uncertain by about 0.5, from the reference alone. The other is from the fault's own stress, as each per cent changes the lattice by +0.282%, taken as alike along all axes.", "r2SCAN": 6.2, "its_parts": {"from_the_sites": 8.8}}, "relaxation_volume_at_the_reference_from_the_cell's_pressure_r2SCAN_ang3": 19.3, "clean_fault_r2SCAN": {"energy_mJ_per_m2": -93.2, "expansion_along_the_normal_ang": -0.052, "volume_for_each_site_ang3": 22.84}, "perfect_crystal_r2SCAN": {"space_group": "P6_3/mmc (194)", "unstrained_cell_to_which_the_indices_refer": {"a_ang": 4.0, "b_ang": 4.0, "c_ang": 6.608, "alpha": 90.0, "beta": 90.0, "gamma": 120.0}, "bulk_modulus_at_fixed_shape_and_sites_GPa": 74, "unstrained_gap_on_its_own_denser_mesh_eV": 0.1}, "structures_r2SCAN": {"about": "The atoms are those nearest the guest, in Å from it, with z along the fault's normal.", "cell_ang": [[11.999, -6.927, 0.0], [0.0, 13.855, 0.0], [0.0, 0.0, 26.379]], "at_a_height_of_-1.24_ang": ["Te 0.000 0.000 0.000", "Ge -2.229 -1.286 -0.935", "Ge -0.010 2.572 -0.939", "Ge 2.225 -1.296 -0.940", "Ge -0.012 -0.006 2.767", "Ge 2.037 3.501 -0.010", "Ge 4.051 0.014 -0.010", "Ge -2.016 -3.524 -0.008", "Ge -4.061 0.017 -0.008", "Ge -2.048 3.510 -0.009", "Ge 2.016 -3.529 -0.009", "Ge 2.039 -1.185 3.321", "Ge -0.007 2.359 3.321", "Ge -2.058 -1.188 3.323", "Ge -2.015 -1.164 -3.361", "Ge -0.003 2.327 -3.363", "Ge 2.014 -1.167 -3.363"], "at_the_reference": ["Te 0.000 0.000 0.000", "Ge 0.002 0.001 2.734", "Ge 2.261 1.305 -0.902", "Ge 0.008 -2.612 -0.903", "Ge -2.260 1.313 -0.903", "Ge -2.042 -3.505 0.038", "Ge -4.057 -0.016 0.038", "Ge 2.018 3.527 0.039", "Ge 4.063 -0.016 0.040", "Ge 0.001 0.000 -4.065", "Ge 2.051 -3.512 0.038", "Ge -2.016 3.532 0.038", "Ge 2.039 1.177 -3.326", "Ge 0.003 -2.357 -3.326", "Ge -2.040 1.181 -3.326", "Ge 2.039 1.178 3.361", "Ge -0.001 -2.355 3.360", "Ge -2.040 1.177 3.360"]}, "notes_on_the_results": {"doubts": ["In HSE06 a structure had a closed gap at its one k-point.", "At some sites the cell has almost no gap, so a level is partly filled, and the guest needn't have the cell's charge.", "The lowest form found isn't the same at every site, so a lower one may have been missed at some.", "Every method takes the structures that r²SCAN prefers. At one or more sites, HSE06 probably prefers another form, so from its own lowest structures its energies would differ."]}, "run_times": ["r²SCAN relaxation of the perfect crystal, in VASP (4 atoms): 275 s on 16 vCPUs (AMD EPYC).", "r²SCAN relaxation of a fault, with single points of it and of the perfect crystal, in VASP (16 atoms): 257 s on 32 vCPUs (AMD EPYC).", "a search of a guest's sites and forms on the learned potential PET-MAD (192 atoms): 126 s on 16 vCPUs (AMD EPYC).", "r²SCAN runs of the wide cell without a guest, in VASP, 2 runs (192 atoms): 589 to 2,757 s each on 32 vCPUs (AMD EPYC).", "r²SCAN relaxation and single point of a guest at one site, in VASP, 42 runs (192 atoms): 1,326 to 6,086 s each on 32 vCPUs (AMD EPYC, Intel Xeon).", "HSE06 single points on r²SCAN's structures, in VASP, 3 runs (192 atoms): 2,340 to 2,769 s each on 32 vCPUs (AMD EPYC).", "PBEsol search for the perfect crystal's volume, in VASP (4 atoms): 21 s on 16 vCPUs (AMD EPYC).", "PBEsol single points on r²SCAN's structures, in VASP, 3 runs (192 atoms): 298 to 1,772 s each on 32 vCPUs (AMD EPYC, Intel Xeon)."]}